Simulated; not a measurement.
{"title": "Ordered monolayers of R–Si(OH)₃ (R = undecyl) on 4H-SiC(0001), with one OH on each top Si atom", "method": "Plane-wave PAW DFT in VASP 6.6.1, at 0 K with no vibrations. rev-vdW-DF2 relaxed the structures, and r²SCAN+rVV10, optB88-vdW and BEEF-vdW are single points on those. The three vdW-DFs use VASP's recommended PAW datasets at 500 eV, and r²SCAN+rVV10 harder ones at 600 eV. The single points have real-space projectors, a dipole correction and on a metal a finer mesh of k-points than the relaxations. Smearing is Gaussian, of 0.15 eV on a metal and otherwise 0.03, and energies are extrapolated to none. At each density, rigid molecules with extended chains were packed from random starts, the learned potential PET-MAD-S with D3 relaxed and varied the best of those, and DFT relaxed the lowest few. The free molecule is the lowest of up to four conformers, with its chain extended.", "known_errors": "This kind of calculation missed our marks against measured monolayers, each of which was compared at its measured density, or else at the one with the lowest energy per molecule. For 33 layers the change of work function was off by 0.5 to 0.6 eV (69 to 87%, by the functional), mostly too negative, which is about as poor as guessing one value. Only 8 of those were measured from a clean face, and there rev-vdW-DF2 was off by 0.4 eV (56%). The tilts of 22 were off by 23° (109%), mostly too large. The thicknesses of 13 were off by 18%, and the densities of 18 by 19%, both mostly too small. The energies are unchecked. A second, harder search of 55 random layers found a packing over 0.1 eV lower for 3 of them, by up to 0.3 eV (16%). It moved their changes of work function, which depend strongly on the packing, by about 0.14 eV (12%) on average, and by up to 1.6 eV. Finer k-points moved 16 layers' energies by at most 0.02 eV (0.3% on average). The layer is a perfect crystal with at most three molecules in its cell, on a flat face. So small a cell can space the heads unevenly, which overstates a layer's crowding. A real layer has disordered chains, domains and pinholes, and may rebuild the face, as thiolates do on Cu, Ag and Au by binding adatoms. The search started from the stated form of the head, with acidic protons free to move, so another form may be lower. No barrier to forming the layer, or to its falling apart, was calculated. The energies leave out the entropy that a gas loses on binding, and any solvent, so they don't by themselves say which density forms. Its silanols aren't condensed with each other, as a real silane layer's partly are.", "face": {"name": "4H-SiC(0001), with one OH on each top Si atom", "made": "The slab was cut from the bulk crystal, with 4 bilayers and an H-capped back. The lowest bilayer and its H are held. The best arrangements from annealing with the learned potential PET-MAD-S were at most 0.01 eV lower in DFT. It keeps the lattice constants of r²SCAN+rVV10, and was relaxed again in each layer's own cell.", "reference": "In some cells the clean face takes another form, which in rev-vdW-DF2 lowers its energy by 0.17 eV per nm², and changes its work function by +0.25 eV. The energies and changes of work function all count from that form, whose gain per area and vacuum level are from runs in one such cell.", "caveat": "The full, ordered layer is an idealised ending. It ends on a hexagonally stacked bilayer, which is one of this polytype's two sorts of terrace."}, "molecule": {"formula": "C₁₁H₂₆O₃Si", "smiles": "O[Si](O)(O)CCCCCCCCCCC", "R": "undecyl"}, "equation": "O–H* + R–Si(OH)₃ → O–Si(OH)₂R* + H₂O", "notation": "* marks what is on the face, and a negative energy is downhill from the clean face and the gas. A tilt is from the face's normal, and the thickness runs from the clean face's highest atom to each molecule's highest, both other than H, and is averaged over the cell's molecules. The change of work function is that of the vacuum level over the face, against that under the slab. It leaves out band bending.", "layers": [{"molecules_per_nm²": 4.88, "area_per_molecule_Å²": 20.5, "molecules_in_the_cell": 2, "k_points": "2×3", "energy_of_the_equation_per_molecule_eV": {"rev-vdW-DF2": -0.65, "r²SCAN+rVV10": -0.7, "optB88-vdW": -1.11, "BEEF-vdW": 0.19}, "energy_per_area_in_rev-vdW-DF2_eV_per_nm²": -3.2, "change_of_work_function_eV": {"rev-vdW-DF2": 0.38, "r²SCAN+rVV10": 0.43, "optB88-vdW": 0.39, "BEEF-vdW": 0.38}, "tilt_of_each_tail_degrees": [31, 33], "thickness_Å": 13.8, "gauche_bonds_within_the_cell's_tails": 0, "each_molecule's_bonds_to_the_face_Å": ["Si–O 1.67", "Si–O 1.71"], "packings_relaxed_with_the_potential": 80, "DFT's_other_packings_above_it_eV_per_molecule": [0.02]}, {"molecules_per_nm²": 4.07, "area_per_molecule_Å²": 24.6, "molecules_in_the_cell": 1, "k_points": "4×4", "energy_of_the_equation_per_molecule_eV": {"rev-vdW-DF2": -1.21, "r²SCAN+rVV10": -1.3, "optB88-vdW": -1.7, "BEEF-vdW": -0.61}, "energy_per_area_in_rev-vdW-DF2_eV_per_nm²": -4.9, "change_of_work_function_eV": {"rev-vdW-DF2": 0.47, "r²SCAN+rVV10": 0.51, "optB88-vdW": 0.47, "BEEF-vdW": 0.47}, "tilt_of_each_tail_degrees": [43], "thickness_Å": 12.1, "gauche_bonds_within_the_cell's_tails": 0, "each_molecule's_bonds_to_the_face_Å": ["Si–O 1.66"], "packings_relaxed_with_the_potential": 80, "DFT's_other_packings_above_it_eV_per_molecule": [0.01, 0.08]}, {"molecules_per_nm²": 3.49, "area_per_molecule_Å²": 28.7, "molecules_in_the_cell": 2, "k_points": "2×3", "energy_of_the_equation_per_molecule_eV": {"rev-vdW-DF2": -1.23, "r²SCAN+rVV10": -1.25, "optB88-vdW": -1.69, "BEEF-vdW": -0.73}, "energy_per_area_in_rev-vdW-DF2_eV_per_nm²": -4.3, "change_of_work_function_eV": {"rev-vdW-DF2": 0.26, "r²SCAN+rVV10": 0.29, "optB88-vdW": 0.26, "BEEF-vdW": 0.27}, "tilt_of_each_tail_degrees": [52, 46], "thickness_Å": 11.1, "gauche_bonds_within_the_cell's_tails": 0, "each_molecule's_bonds_to_the_face_Å": ["Si–O 1.65", "Si–O 1.65"], "packings_relaxed_with_the_potential": 80, "DFT's_other_packings_above_it_eV_per_molecule": [0.07, 0.11]}], "between_the_densities": {"molecules_per_nm²_with_the_lowest_energy_per_molecule": {"rev-vdW-DF2": 3.49, "r²SCAN+rVV10": 4.07, "optB88-vdW": 4.07, "BEEF-vdW": 3.49}, "one_density_is_within_0.05_eV_of_the_lowest_in_every_method": true, "energy_of_each_added_molecule_eV": {"from 3.49 to 4.07 per nm²": {"rev-vdW-DF2": -1.1, "r²SCAN+rVV10": -1.6, "optB88-vdW": -1.8, "BEEF-vdW": 0.1}, "from 4.07 to 4.88 per nm²": {"rev-vdW-DF2": 2.2, "r²SCAN+rVV10": 2.3, "optB88-vdW": 1.8, "BEEF-vdW": 4.2}}, "note": "An added molecule's energy is a small difference between two layers, which magnifies their errors several times."}, "structure_of_one_layer": {"molecules_per_nm²": 4.07, "cell_Å": [[-2.663, -4.612, 0.0], [2.663, -4.612, 0.0], [0.0, 0.0, 48.0]], "atoms_Å": ["C 0.00 -6.15 2.10 held", "H 0.00 -6.15 1.00 held", "Si 0.89 -4.61 2.73 held", "C 0.89 -4.61 4.62", "Si 0.00 -6.15 5.26", "C 0.00 -6.15 7.15", "Si -0.89 -1.54 7.79", "C -0.89 -1.54 9.69", "Si 0.01 -6.16 10.35", "O 0.10 -6.22 11.99", "C 0.00 -3.08 2.10 held", "H 0.00 -3.07 1.00 held", "Si 0.89 -1.54 2.73 held", "C 0.89 -1.54 4.63", "Si -0.00 -3.08 5.26", "C -0.00 -3.08 7.15", "Si -0.89 -7.68 7.78", "C -0.88 -7.67 9.67", "Si 0.01 -3.07 10.29", "O 0.20 -3.05 11.93", "H -0.36 -3.59 12.56", "C 0.00 -0.00 2.10 held", "H 0.00 0.00 1.00 held", "Si -1.78 -3.08 2.73 held", "C -1.78 -3.07 4.62", "Si 0.00 -0.00 5.26", "C -2.66 -4.61 7.15", "Si -0.89 -4.62 7.80", "C -0.89 -4.62 9.72", "Si -2.68 -4.60 10.28", "O -2.76 -4.50 11.95", "H 1.81 -3.92 12.24", "Si -0.14 -6.05 13.63", "O -0.97 -7.32 14.24", "O -0.94 -4.60 13.76", "C 1.36 -5.99 14.70", "C 1.12 -5.31 16.07", "C 2.44 -5.03 16.79", "C 2.30 -4.15 18.03", "C 3.65 -3.79 18.65", "C 3.54 -2.84 19.85", "C 4.90 -2.48 20.46", "C 4.79 -1.52 21.65", "C 6.14 -1.16 22.26", "C 6.03 -0.23 23.47", "C 7.38 0.11 24.09", "H -1.94 -7.34 14.14", "H -1.76 -4.58 13.17", "H 1.67 -7.04 14.87", "H 2.18 -5.46 14.20", "H 0.59 -4.35 15.93", "H 0.46 -5.94 16.70", "H 2.94 -5.99 17.06", "H 3.12 -4.52 16.08", "H 1.66 -4.65 18.79", "H 1.77 -3.22 17.75", "H 4.29 -3.32 17.88", "H 4.18 -4.71 18.96", "H 3.02 -1.92 19.53", "H 2.90 -3.30 20.63", "H 5.42 -3.40 20.77", "H 5.54 -2.02 19.68", "H 4.27 -0.60 21.33", "H 4.14 -1.97 22.42", "H 6.66 -2.09 22.56", "H 6.78 -0.69 21.49", "H 5.51 0.70 23.17", "H 5.38 -0.71 24.23", "H 7.90 -0.80 24.43", "H 7.28 0.79 24.95", "H 8.04 0.60 23.35"]}, "run_times": ["rev-vdW-DF2 relaxation of a molecule in VASP, with the learned potential PET-MAD-S choosing the steps, 3 runs (41 atoms): 460 to 1,020 s each on 32 vCPUs (AMD EPYC, Intel Xeon).", "single points of a molecule in VASP, in rev-vdW-DF2, optB88-vdW, BEEF-vdW (41 atoms): 551 s on 32 vCPUs (AMD EPYC).", "single points of a molecule in VASP, in r²SCAN+rVV10 (41 atoms): 434 s on 32 vCPUs (Intel Xeon).", "rev-vdW-DF2 relaxation of a molecule in VASP, with the learned potential PET-MAD-S choosing the steps (3 atoms): 206 s on 8 vCPUs (AMD EPYC).", "single points of a molecule in VASP, in rev-vdW-DF2, optB88-vdW, BEEF-vdW (3 atoms): 410 s on 8 vCPUs (AMD EPYC).", "single points of a molecule in VASP, in r²SCAN+rVV10 (3 atoms): 295 s on 8 vCPUs (AMD EPYC).", "search over packings with the learned potential PET-MAD-S and D3, 2 runs (131 to 153 atoms): 925 to 1,255 s each on 32 vCPUs (Intel Xeon).", "rev-vdW-DF2 relaxation in VASP, with the learned potential PET-MAD-S choosing the steps, 13 runs (55 to 153 atoms): 254 to 850 s each on 32 vCPUs (AMD EPYC, Intel Xeon).", "single points in VASP, in rev-vdW-DF2, optB88-vdW, BEEF-vdW, 5 runs (55 to 153 atoms): 317 to 4,224 s each on 32 vCPUs (AMD EPYC, Intel Xeon).", "single points in VASP, in r²SCAN+rVV10, 6 runs (33 to 153 atoms): 300 to 1,213 s each on 32 vCPUs (AMD EPYC, Intel Xeon).", "single points in VASP, in rev-vdW-DF2, with spin, 3 runs (71 to 153 atoms): 352 to 735 s each on 32 vCPUs (AMD EPYC).", "search over packings with the learned potential PET-MAD-S and D3 (71 atoms): 684 s on 16 vCPUs (AMD EPYC).", "rev-vdW-DF2 relaxation in VASP, with the learned potential PET-MAD-S choosing the steps, 2 runs (33 atoms): 391 to 472 s each on 16 vCPUs (AMD EPYC).", "single points in VASP, in rev-vdW-DF2, optB88-vdW, BEEF-vdW (33 atoms): 451 s on 16 vCPUs (AMD EPYC)."]}